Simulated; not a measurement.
{"material": "P-31m CaSb₂O₆(10-12) on P2₁ HfZrO₄(001) [ferroelectric hafnia (100)]", "family": "junctions of semiconductors and insulators", "design": {"substrate": "HfZrO4 P2_1", "film": "CaSb2O6", "fit": 1}, "method": "One abrupt interface between two stoichiometric slabs in vacuum, at 0 K, with the film strained to the substrate. Indices are on the axes of each space group's standard setting. Each crystal was relaxed beforehand in r²SCAN+rVV10 in VASP. The learned potential PET-MAD ranked its faces and endings, and with D3 chose the arrangement, and but for magnetic metals and some other magnets set the film's thinning and inner displacements and each slab's far face, which DFT holds as they are. r²SCAN+rVV10 in our DFT code (PAW, 480 eV, dipole correction) relaxed up to 6 Å on each side of the interface, and the same atoms of each slab alone, for up to three pairs of endings. The values are those of the pair with the highest work of separation less the cost of its two cuts, which is the potential's less what the bare slabs gain in DFT. Band edges are those of the unstrained bulk crystals in HSE06, plus any spin–orbit shift from r²SCAN in VASP, lined up by the atoms' potentials in each slab's middle, and followed to the interface along any field there.", "check_against_measurements": {"summary": "The valence offsets were compared with published measurements on 103 pairs, whatever face was measured, and the conduction offsets on 40, many of them derived from measured gaps. They were 0.91 and 0.93 eV off (root mean square). Half of the valence offsets were within 0.38 eV, but 19 missed by over 1 eV, and the worst by 3.9 eV. Sorted afterwards, those with a face that is said to be made neutral by a partly filled plane, or with a warning of a field, did no better than predicting no change, and those with a gap of over 6 eV were about 1.2 eV off. The work and the dipole are unchecked. About a fifth of the library was added after this comparison: most of its magnets, ordered alloys and semimetals, every crystal of over 24 atoms, and those with Pr, Nd or a noble gas.", "properties": {"valence offset": {"bar": "missed, with a mean error in a change of 0.92 eV, against a bar of 0.35 and 1.76 for predicting no change", "least_change_taken_as_resolved": "0.95 eV"}, "conduction offset": {"bar": "missed, with a mean error in a change of 0.70 eV, against a bar of 0.35 and 1.42 for predicting no change", "least_change_taken_as_resolved": "0.95 eV"}}}, "warnings": ["Under this face, HfZrO₄'s ordered cell has planes with unlike shares of Hf and Zr, where a random alloy's are alike. So its bare levels and the values belong to this ordering and ending, and needn't be the alloy's.", "HfZrO₄ is a small ordered cell, which stands for a crystal whose mixed atoms are usually disordered. Its gap and band edges may differ from a random one's by a few tenths of an eV.", "Nothing tests how far the two crystals would react in time, or whether this interface could be grown. Other faces, endings or oxygen contents can give very different values."], "caution": "Some of these results are doubtful; see the notes after them.", "substrate": {"formula": "HfZrO4", "space_group": "P2_1", "lattice_lengths_A": [5.039, 5.06, 5.247], "face": "(001)", "cells_in_the_ending": 1, "outer_planes_before_relaxing": "O, O at 0.5 Å, Hf at 1.0 Å, Hf at 1.4 Å (the cut goes through a plane of O₂, and leaves it partly filled, with O)", "on_the_relaxed_bare_face": "each element's outermost atom lies at a depth of 0.0 Å for O, 0.9 Å for Hf and 3.5 Å for Zr", "hse06_gap_eV": 5.72, "r2scan_rvv10_gap_without_spin_orbit_coupling_eV": 4.6, "spin_orbit_coupling_included": true, "bare_ionisation_energy_eV": 8.74, "bare_electron_affinity_eV": 3.02}, "film": {"formula": "CaSb2O6", "space_group": "P-31m", "lattice_lengths_A": [5.253, 5.253, 4.989], "face": "(10-12)", "cells_in_the_ending": 1, "outer_planes_before_relaxing": "SbO, O₂ at 0.7 Å, CaO at 1.0 Å, O at 1.4 Å (the cut goes through a plane of SbO₂, and leaves it partly filled, with SbO)", "on_the_relaxed_bare_face": "each element's outermost atom lies at a depth of 0.0 Å for O, 0.7 Å for Sb and 1.2 Å for Ca", "note": "The lattice lengths are the unstrained crystal's, and the bare levels the strained film's.", "hse06_gap_eV": 4.8, "r2scan_rvv10_gap_without_spin_orbit_coupling_eV": 3.64, "spin_orbit_coupling_included": true, "bare_ionisation_energy_eV": 8.92, "bare_electron_affinity_eV": 4.12}, "fit": "1 cell of CaSb₂O₆(10-12) on 2 of HfZrO₄(001), with [1-210] along [010], in 51.0 Å² and 177 atoms; the film is strained by −2.9% and −3.7% in the plane and +3.9% along its normal", "values": {"valence_offset_eV": 0.18, "conduction_offset_eV": -0.74, "work_of_separation_J_per_m2": 1.47, "shortest_distance_across_A": 2.04, "interface_dipole_eV": 0.36, "alignment": "straddling (type I), with the lower conduction edge in CaSb₂O₆ and the higher valence edge in CaSb₂O₆"}, "standard_errors": {}, "definitions": {"valence_offset_eV": "The film's valence edge less the substrate's.", "conduction_offset_eV": "The film's conduction edge less the substrate's.", "work_of_separation_J_per_m2": "The energy to part the interface into two relaxed slabs, with the film still strained.", "shortest_distance_across_A": "The shortest distance between an atom of the substrate and one of the film.", "interface_dipole_eV": "How far joining raises the film's levels against the substrate's, from where a common vacuum level puts them."}, "search": ["the learned potential PET-MAD, with D3's dispersion, relaxed 64 placings of 2 pairs of endings, and has a work of separation of 1.44 J/m² for this one", "HfZrO₄ ends, before relaxing and in one cell of its face, in O, O at 0.5 Å, Hf at 1.0 Å, Hf at 1.4 Å (the cut goes through a plane of O₂, and leaves it partly filled, with O)", "CaSb₂O₆ ends, before relaxing and in one cell of its face, in SbO, O₂ at 0.7 Å, CaO at 1.0 Å, O at 1.4 Å (the cut goes through a plane of SbO₂, and leaves it partly filled, with SbO)", "HfZrO₄'s indices are on its ordered cell's axes, and its (001) is the (100) face of its parent ferroelectric hafnia"], "other_endings": ["in the same DFT with HfZrO₄ ending in O, O at 0.5 Å, Zr at 1.1 Å, Zr at 1.4 Å (the cut goes through a plane of O₂, and leaves it partly filled, with O), which ranks 0.15 J/m² behind: valence offset −0.43 eV, conduction offset −1.35 eV, dipole −0.09 eV and work of separation 1.32 J/m², with a bare ionisation energy of 8.58 eV for HfZrO₄ and Sb–O nearest across (its joined cell's furthest atom, of O, moved 0.88 Å)"], "bonding": "shortest distance across 2.04 Å (Sb–O, the film's atom first); contacts within 1.17 times their covalent radii and 0.7 Å of both atoms' shortest: Sb–O 3.9 per nm² at 2.04–2.06 Å, O–Hf 5.9 per nm² at 2.14–2.43 Å, Ca–O 2.0 per nm² at 2.44 Å", "structure": {"cell_A": [[0.0, 5.06, 0.0], [-10.079, 0.0, 0.0], [0.0, 0.0, 56.0]], "symbols": "O O Zr Zr O O O O Hf Hf O O O O Zr Zr O O O O Hf Hf O O O O Zr Zr O O O O Hf Hf O O O O Zr Zr O O O O Hf Hf O O O O Zr Zr O O O O Hf Hf O O O O Zr Zr O O O O Hf Hf O O O O Zr Zr O O O O Hf Hf O O O O Zr Zr O O O O Hf Hf O O O Sb O O Ca O O Sb O O Sb O O Ca O O Sb O O Sb O O Ca O O Sb O O Sb O O Ca O O Sb O O Sb O O Ca O O Sb O O Sb O O Ca O O Sb O O Sb O O Ca O O Sb O O Sb O O Ca O O Sb O O Sb O O Ca O O Sb O", "substrate_atoms": 96, "positions_from_the_learned_potential_A": [[-5.07, 1.25, 7.1], [-2.49, 3.94, 7.28], [-1.22, 2.53, 8.06], [-3.82, 0.05, 8.21], [-2.75, 1.61, 8.91], [-0.08, 3.79, 9.19], [-0.12, 1.27, 9.71], [-2.73, 4.19, 10.03], [-3.84, 2.53, 10.64], [-1.18, 0.02, 10.96], [-2.21, 1.75, 11.53], [-4.85, 3.79, 11.94], [-4.86, 1.27, 12.26], [-2.15, 4.36, 12.75], [-1.18, 2.51, 13.28], [-3.86, 5.04, 13.61], [-2.9, 1.83, 14.14], [-0.2, 3.78, 14.68], [-0.21, 1.25, 14.85], [-2.87, 4.34, 15.38], [-3.88, 2.52, 15.9], [-1.17, 5.05, 16.23], [-2.18, 1.8, 16.75], [-4.84, 3.78, 17.28], [-4.85, 1.25, 17.45], [-2.14, 4.36, 17.99], [-1.18, 2.51, 18.52], [-3.86, 5.04, 18.85], [-2.9, 1.83, 19.38], [-0.2, 3.78, 19.93], [-0.21, 1.25, 20.1], [-2.87, 4.34, 20.62], [-3.87, 2.52, 21.14], [-1.17, 5.05, 21.48], [-2.18, 1.8, 22.0], [-4.85, 3.79, 22.49], [-4.86, 1.26, 22.78], [-2.17, 4.35, 23.24], [-1.22, 2.52, 23.77], [-3.83, 0.04, 24.15], [-2.83, 1.8, 24.71], [-0.13, 3.79, 25.03], [-0.14, 1.26, 25.34], [-2.82, 4.26, 25.91], [-3.93, 2.74, 26.6], [-1.11, 0.01, 26.6], [-2.42, 1.4, 27.34], [-5.43, 3.65, 27.55], [-0.03, 1.25, 7.1], [-7.53, 3.94, 7.28], [-6.26, 2.53, 8.06], [-8.86, 0.05, 8.21], [-7.79, 1.61, 8.91], [-5.12, 3.79, 9.19], [-5.16, 1.27, 9.71], [-7.77, 4.19, 10.03], [-8.88, 2.53, 10.64], [-6.22, 0.02, 10.96], [-7.25, 1.75, 11.53], [-9.89, 3.79, 11.94], [-9.9, 1.27, 12.26], [-7.18, 4.36, 12.75], [-6.22, 2.51, 13.28], [-8.9, 5.04, 13.61], [-7.94, 1.83, 14.14], [-5.24, 3.78, 14.68], [-5.25, 1.25, 14.85], [-7.91, 4.34, 15.38], [-8.91, 2.52, 15.9], [-6.21, 5.05, 16.23], [-7.22, 1.8, 16.75], [-9.88, 3.78, 17.28], [-9.89, 1.25, 17.45], [-7.18, 4.36, 17.99], [-6.22, 2.51, 18.52], [-8.9, 5.04, 18.85], [-7.94, 1.83, 19.38], [-5.24, 3.78, 19.93], [-5.24, 1.25, 20.1], [-7.9, 4.34, 20.62], [-8.91, 2.52, 21.14], [-6.21, 5.05, 21.48], [-7.22, 1.8, 22.0], [-9.89, 3.79, 22.48], [-9.87, 1.26, 22.73], [-7.22, 4.28, 23.25], [-6.19, 2.53, 23.81], [-8.89, 5.03, 24.06], [-7.78, 1.66, 24.79], [-5.19, 3.84, 25.06], [-5.15, 1.3, 25.63], [-7.95, 4.19, 26.0], [-8.92, 2.42, 26.47], [-6.35, 0.07, 26.73], [-7.5, 1.54, 27.58], [-0.38, 3.45, 27.5], [-3.5, 1.54, 48.9], [-5.29, 1.74, 48.16], [-6.81, 2.53, 48.87], [-1.66, 3.71, 48.08], [-8.65, 2.11, 47.64], [-5.83, 0.17, 47.38], [-0.7, 1.19, 47.51], [-2.47, 2.14, 47.28], [-4.33, 2.77, 46.79], [-9.28, 4.02, 46.57], [-1.1, 4.64, 46.44], [-2.82, 0.52, 46.19], [-7.96, 1.26, 45.64], [-4.78, 4.6, 45.47], [-1.79, 3.01, 45.56], [-6.9, 3.73, 45.06], [-8.63, 4.67, 44.79], [-0.4, 0.27, 44.68], [-5.45, 1.45, 44.21], [-7.29, 2.13, 43.99], [-9.03, 3.06, 43.74], [-4.0, 3.74, 43.39], [-1.01, 2.16, 43.36], [-7.95, 0.5, 43.13], [-2.99, 1.21, 42.79], [-4.71, 2.13, 42.51], [-6.54, 2.81, 42.3], [-1.56, 3.97, 41.94], [-3.4, 4.65, 41.74], [-5.12, 0.52, 41.46], [-0.15, 1.22, 41.12], [-7.15, 4.66, 40.99], [-4.08, 3.03, 40.85], [-9.19, 3.74, 40.51], [-0.83, 4.66, 40.24], [-2.67, 0.28, 40.03], [-7.76, 1.44, 39.67], [-9.6, 2.12, 39.46], [-1.24, 3.05, 39.19], [-6.35, 3.75, 38.85], [-3.28, 2.13, 38.71], [-0.2, 0.5, 38.58], [-5.32, 1.21, 38.24], [-7.04, 2.13, 37.96], [-8.87, 2.81, 37.75], [-3.89, 3.97, 37.4], [-5.73, 4.65, 37.19], [-7.45, 0.52, 36.91], [-2.48, 1.22, 36.57], [-9.48, 4.66, 36.44], [-6.41, 3.03, 36.31], [-1.44, 3.74, 35.97], [-3.16, 4.66, 35.69], [-5.0, 0.28, 35.48], [-0.01, 1.44, 35.12], [-1.85, 2.12, 34.92], [-3.57, 3.05, 34.64], [-8.65, 3.8, 34.36], [-5.54, 2.13, 34.09], [-2.52, 0.5, 34.03], [-7.61, 1.25, 33.8], [-9.33, 2.17, 33.47], [-1.09, 2.83, 33.22], [-6.07, 4.12, 32.87], [-7.94, 4.7, 32.73], [-9.68, 0.56, 32.36], [-4.69, 1.3, 31.91], [-1.6, 4.61, 31.76], [-8.52, 3.04, 31.9], [-3.71, 3.8, 31.31], [-5.44, 4.76, 31.06], [-7.32, 0.33, 30.97], [-2.37, 1.27, 30.26], [-4.13, 2.22, 30.21], [-5.93, 3.11, 30.15], [-0.38, 3.2, 30.17], [-8.13, 2.15, 29.85], [-5.01, 0.69, 29.35], [-10.06, 1.08, 28.1], [-1.37, 2.29, 28.86], [-3.18, 3.22, 28.7]], "relaxed_positions_A": [[-5.07, 1.25, 7.1], [-2.49, 3.94, 7.28], [-1.22, 2.53, 8.06], [-3.82, 0.05, 8.21], [-2.75, 1.61, 8.91], [-0.08, 3.79, 9.19], [-0.12, 1.27, 9.71], [-2.73, 4.19, 10.03], [-3.84, 2.53, 10.64], [-1.18, 0.02, 10.96], [-2.21, 1.75, 11.53], [-4.85, 3.79, 11.94], [-4.86, 1.27, 12.26], [-2.15, 4.36, 12.75], [-1.18, 2.51, 13.28], [-3.86, 5.04, 13.61], [-2.9, 1.83, 14.14], [-0.2, 3.78, 14.68], [-0.21, 1.25, 14.85], [-2.87, 4.34, 15.38], [-3.88, 2.52, 15.9], [-1.17, 5.05, 16.23], [-2.18, 1.8, 16.75], [-4.84, 3.78, 17.28], [-4.85, 1.25, 17.45], [-2.14, 4.36, 17.99], [-1.18, 2.51, 18.52], [-3.86, 5.04, 18.85], [-2.9, 1.83, 19.38], [-0.2, 3.78, 19.93], [-0.21, 1.25, 20.1], [-2.87, 4.34, 20.62], [-3.87, 2.52, 21.14], [-1.17, 5.05, 21.48], [-2.18, 1.8, 22.0], [-4.84, 3.79, 22.49], [-4.86, 1.26, 22.77], [-2.16, 4.36, 23.24], [-1.21, 2.52, 23.77], [-3.82, 0.04, 24.15], [-2.84, 1.81, 24.69], [-0.13, 3.8, 25.03], [-0.15, 1.26, 25.33], [-2.82, 4.26, 25.91], [-3.93, 2.75, 26.61], [-1.11, 0.01, 26.6], [-2.43, 1.4, 27.32], [-5.45, 3.65, 27.53], [-0.03, 1.25, 7.1], [-7.53, 3.94, 7.28], [-6.26, 2.53, 8.06], [-8.86, 0.05, 8.21], [-7.79, 1.61, 8.91], [-5.12, 3.79, 9.19], [-5.16, 1.27, 9.71], [-7.77, 4.19, 10.03], [-8.88, 2.53, 10.64], [-6.22, 0.02, 10.96], [-7.25, 1.75, 11.53], [-9.89, 3.79, 11.94], [-9.9, 1.27, 12.26], [-7.18, 4.36, 12.75], [-6.22, 2.51, 13.28], [-8.9, 5.04, 13.61], [-7.94, 1.83, 14.14], [-5.24, 3.78, 14.68], [-5.25, 1.25, 14.85], [-7.91, 4.34, 15.38], [-8.91, 2.52, 15.9], [-6.21, 5.05, 16.23], [-7.22, 1.8, 16.75], [-9.88, 3.78, 17.28], [-9.89, 1.25, 17.45], [-7.18, 4.36, 17.99], [-6.22, 2.51, 18.52], [-8.9, 5.04, 18.85], [-7.94, 1.83, 19.38], [-5.24, 3.78, 19.93], [-5.24, 1.25, 20.1], [-7.9, 4.34, 20.62], [-8.91, 2.52, 21.14], [-6.21, 5.05, 21.48], [-7.22, 1.8, 22.0], [-9.88, 3.79, 22.48], [-9.87, 1.26, 22.72], [-7.21, 4.3, 23.25], [-6.18, 2.54, 23.81], [-8.89, 5.04, 24.06], [-7.79, 1.68, 24.79], [-5.19, 3.85, 25.05], [-5.15, 1.3, 25.62], [-7.96, 4.21, 26.02], [-8.92, 2.43, 26.47], [-6.35, 0.08, 26.74], [-7.51, 1.55, 27.58], [-0.39, 3.44, 27.5], [-3.49, 1.54, 48.89], [-5.28, 1.75, 48.15], [-6.8, 2.53, 48.86], [-1.65, 3.71, 48.07], [-8.64, 2.11, 47.62], [-5.82, 0.17, 47.36], [-0.69, 1.19, 47.5], [-2.46, 2.14, 47.27], [-4.32, 2.77, 46.78], [-9.27, 4.03, 46.56], [-1.09, 4.64, 46.43], [-2.81, 0.52, 46.18], [-7.95, 1.26, 45.63], [-4.77, 4.6, 45.46], [-1.78, 3.01, 45.55], [-6.89, 3.73, 45.05], [-8.62, 4.67, 44.78], [-0.39, 0.28, 44.67], [-5.44, 1.45, 44.2], [-7.28, 2.13, 43.98], [-9.02, 3.06, 43.73], [-3.99, 3.74, 43.38], [-1.01, 2.16, 43.35], [-7.94, 0.5, 43.12], [-2.98, 1.21, 42.78], [-4.7, 2.13, 42.5], [-6.54, 2.82, 42.29], [-1.55, 3.97, 41.93], [-3.39, 4.65, 41.73], [-5.11, 0.52, 41.45], [-0.14, 1.22, 41.11], [-7.14, 4.66, 40.98], [-4.07, 3.03, 40.84], [-9.18, 3.74, 40.5], [-0.82, 4.66, 40.22], [-2.66, 0.29, 40.02], [-7.75, 1.44, 39.66], [-9.59, 2.12, 39.45], [-1.23, 3.05, 39.18], [-6.35, 3.75, 38.84], [-3.27, 2.13, 38.7], [-0.19, 0.5, 38.57], [-5.31, 1.21, 38.23], [-7.03, 2.13, 37.95], [-8.87, 2.82, 37.74], [-3.88, 3.97, 37.39], [-5.72, 4.65, 37.18], [-7.44, 0.52, 36.9], [-2.47, 1.22, 36.56], [-9.47, 4.66, 36.43], [-6.4, 3.03, 36.3], [-1.43, 3.74, 35.96], [-3.15, 4.66, 35.68], [-4.99, 0.29, 35.47], [-0.01, 1.44, 35.11], [-1.84, 2.12, 34.91], [-3.56, 3.05, 34.63], [-8.64, 3.79, 34.35], [-5.54, 2.14, 34.11], [-2.52, 0.5, 34.02], [-7.6, 1.24, 33.79], [-9.32, 2.17, 33.46], [-1.08, 2.83, 33.21], [-6.07, 4.12, 32.85], [-7.94, 4.7, 32.73], [-9.67, 0.56, 32.35], [-4.69, 1.3, 31.89], [-1.61, 4.61, 31.77], [-8.54, 3.05, 31.89], [-3.71, 3.8, 31.29], [-5.44, 4.76, 31.05], [-7.32, 0.33, 30.96], [-2.38, 1.26, 30.24], [-4.15, 2.22, 30.2], [-5.94, 3.12, 30.13], [-0.4, 3.21, 30.15], [-8.15, 2.14, 29.86], [-5.03, 0.7, 29.33], [-10.08, 1.06, 28.1], [-1.38, 2.28, 28.86], [-3.2, 3.22, 28.68]], "largest_force_eV_per_A": 0.018}, "notes_on_the_results": {"warnings": ["HfZrO₄'s bare levels, and so the dipole, are those of its partly filled plane, and may be far from a real surface's. So may the line-up, where the crystals hardly bond.", "CaSb₂O₆'s bare levels, and so the dipole, are those of its partly filled plane, and may be far from a real surface's. So may the line-up, where the crystals hardly bond."]}, "run_times": ["structure search with the learned potential PET-MAD and D3 (177 atoms): 619 s on 16 vCPUs (AMD EPYC).", "r²SCAN+rVV10 potentials and edges of a bulk crystal in our DFT code, 2 runs (9 to 12 atoms): 4 to 9 s each on 16 vCPUs (AMD EPYC).", "HSE06 band edges of a bulk crystal in our DFT code, 2 runs (9 to 12 atoms): 10 to 15 s each on 16 vCPUs (AMD EPYC, Intel Xeon).", "r²SCAN+rVV10 relaxation of a slab in our DFT code, 5 runs (81 to 177 atoms): 91 to 966 s each on 16 vCPUs (Intel Xeon).", "r²SCAN+rVV10 single point of a slab in our DFT code, 5 runs (81 to 177 atoms): 38 to 454 s each on 16 vCPUs (Intel Xeon)."]}